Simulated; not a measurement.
{"reaction": "Hf(OH)3F + H2O → Hf(OH)4 + HF", "what": "Protolysis in the gas: the OH of H2O takes the place of F on Hf, and that leaves with its H.", "about": "One reaction of two uncharged molecules in the gas. The first is a precursor for atomic layer or chemical vapour deposition, a fragment of one or the product of its earlier exchanges, and the other a co-reactant, etchant, by-product or radical that it may meet. Such reactions run where doses overlap, and are only analogues of those on a surface. The reaction was listed by rule, so the same pair may react faster in another way, and its molecules may never have been made. Each is taken as a monomer, though some, such as BH3 and many of Al's, dimerise. Formulas show which atoms are joined, and no multiple bonds.", "method": {"program": "PySCF 2.15.1, in Gaussian basis sets with density fitting. Elements beyond Kr have scalar-relativistic core potentials, and lighter ones no relativity.", "search": "The learned potential OrbMol-v2 searched each molecule's shapes, conformers and spins. It sought the path from random guesses with the bonds half made, and by drawing the free molecules together, and followed each saddle down on both sides. Isomers of one complex are taken to interconvert freely.", "structures": "The lowest few forms of each molecule and the lowest path's saddles were relaxed in ωB97X-D3(BJ), in def2-TZVP with def2-SVP on C and H. So were that path's intermediates, and the reactants' complex and the deepest one where the potential binds them by over 34 kJ/mol, in one whole spin. That functional also gave the harmonic vibrations (by finite differences), the dipoles, the Mayer bond orders and the Hirshfeld charges, whose free atoms are spherical, spin-restricted Hartree–Fock ones.", "energies": "Single points on those structures in def2-TZVPD, with no counterpoise correction. ωB97M-V is the main method, and each molecule has the spin that is lowest in it. Open shells are unrestricted, and so is a singlet saddle, pair's complex or molecule with a partly filled d shell, where ωB97X-D3(BJ) finds that lower. Those states were tested for stability only in that functional, from which the others start. The d⁰ molecules of Cr, Ru and Os were tested too, unless a doubt says otherwise, but are taken as open shells only where all four functionals prefer that by 8 kJ/mol or more, since exact exchange favours it. Other singlet molecules are restricted and untested. r²SCAN has no exact exchange, and usually puts barriers too low. Spin–orbit coupling is left out, but for the levels of free O, OH and halogen atoms, which are from separate first-order PBE0 runs in our DFT code.", "CCSD(T)": "On restricted Hartree–Fock orbitals with a frozen core, in def2-TZVPP, plus MP2's change on going to def2-QZVPP. It isn't extrapolated to a complete basis. Transition metals' outer s and p shells, and the d shells of Ga to Br and In to I, are correlated in these valence bases with no counterpoise correction, which overbinds their saddles and complexes (by up to 26 kJ/mol, or 39%, in a few tests in MP2).", "thermal_terms": "Ideal gases at 1 bar, of rigid rotors with unscaled harmonic vibrations, each in one conformer. The entropy of modes under about 100 cm⁻¹ is damped by Grimme's formula. All the methods share these terms.", "rates": "Transition-state theory from the free reactants over each saddle, with Eckart's tunnelling. That is in series with their meeting, as hard spheres 5 Å across, and with the products' parting, by detailed balance with such a meeting (or for a single product, with its falling apart at kT/h). They're forward rates, in the limit of high pressure, with any complex in a steady state. An error of 10 kJ/mol changes one eightfold at 300 °C. The shared entropies' error can be tenfold too, and isn't in the spread."}, "known_errors": ["Against measurements on small molecules, ωB97M-V missed three of our five marks. Its reaction enthalpies are off by 7 kJ/mol on average (8%) in 27 cases with no transition metal, which passed, and by 20 (24%) in 14 with one, which missed. Its 16 rates of abstraction are off threefold on average, which passed. Its 12 other rates are off twentyfold, and their changes between like cases by 106%, which missed. The worst are its only two of transition metals: Ti(NMe2)4 with NH3 is ten million times too slow, for no known reason, and Fe(CO)4 with H2, which changes spin, 20,000 times too fast. Its 20 activation energies are off by 7 kJ/mol (42%), which missed. In that order CCSD(T), which lacks that Ti case, is off by 6%, 16%, elevenfold, eightfold and 21%. Four more cases have no calculated rate. Nearly all the rates are of silanes and germanes, and none is of Mo, W, Ru, Rh or Ir, nor of an exchange between centres, a silylation, an addition to an oxo or a transfer of O.", "In 47 random cases with a rate, most of them small, a separate search from other random starts gave one over ten times higher in 1 (2%), by 300,000 times, and over ten times lower in 2.", "DFT refines only the potential's lowest saddle for a stage, unless that fails. "], "molecules": {"Hf(OH)3F": {"spin": "singlet", "reacting_bonds": ["Hf–F 1.93 Å, order 0.93"], "charges_e": ["Hf +0.92"], "dipole_D": 3.01, "symmetry_number": 3}, "H2O": {"spin": "singlet", "reacting_bonds": ["H–O 0.96 Å, order 1.00"], "dipole_D": 2.05, "symmetry_number": 2}, "Hf(OH)4": {"spin": "singlet", "reacting_bonds": ["Hf–O 1.93 Å, order 0.99"], "charges_e": ["Hf +0.88"], "dipole_D": 0.11, "symmetry_number": 12}, "HF": {"spin": "singlet", "reacting_bonds": ["H–F 0.93 Å, order 0.97"], "dipole_D": 1.9, "symmetry_number": 1}}, "reaction_enthalpy_at_298_K_kJ_mol": {"ωB97M-V": 54.5, "PW6B95-D3(BJ)": 55.2, "PBE0-D3(BJ)": 55.5, "r²SCAN-D4": 59.3, "CCSD(T)": 51.6, "range": "7.7 kJ/mol, 14% of their mean size", "signs": "agree"}, "of_which_zero_point_kJ_mol": -7.1, "reaction_entropy_at_298_K_J_mol_K": 5.5, "ωB97M-V_reaction_free_energy_at_1_bar_kJ_mol": {"100 °C": 52.9, "200 °C": 52.8, "300 °C": 52.5, "400 °C": 52.2}, "paths": [{"whole_spin": "singlet", "tries": 300, "path": "The lowest found. A lower one may exist.", "stages": [{"saddle_between": "the reactants' complex and the products' complex, by descents in DFT", "imaginary_mode_cm-1": "252i", "enthalpy_over_the_free_reactants_at_298_K_kJ_mol": {"ωB97M-V": 11.1, "PW6B95-D3(BJ)": 16.0, "PBE0-D3(BJ)": 9.7, "r²SCAN-D4": 2.5, "CCSD(T)": 11.3, "range": "13.5 kJ/mol, 133% of their mean size", "signs": "agree"}, "of_which_zero_point_kJ_mol": 0.2, "entropy_at_298_K_J_mol_K": -138.4, "parting": ["Hf–F 2.32 Å, order 0.34", "H–O 1.29 Å, order 0.36"], "forming": ["Hf–O 2.10 Å, order 0.65", "H–F 1.08 Å, order 0.59"], "charge_on_the_first_reactants_atoms_e": -0.01, "structure_Å": "Hf 0.00 0.00 0.00; F 0.47 -0.75 -2.15; O 1.78 -0.62 0.47; H 2.44 -1.23 0.13; O -0.37 1.29 1.39; H -0.23 1.85 2.15; O -1.36 -1.35 0.20; H -2.04 -1.83 0.67; O -0.28 1.29 -1.63; H -0.78 2.06 -1.90; H 0.10 0.25 -2.30"}], "lowest_complexes_found": [{"what": "the reactants' complex", "enthalpy_over_the_free_reactants_at_298_K_kJ_mol": {"ωB97M-V": -57.3, "PW6B95-D3(BJ)": -52.2, "PBE0-D3(BJ)": -53.8, "r²SCAN-D4": -60.5, "range": "8.3 kJ/mol, 15% of their mean size", "signs": "agree"}, "entropy_at_298_K_J_mol_K": -157.4, "parting": ["Hf–F 1.93 Å, order 0.94", "H–O 0.97 Å, order 0.95"], "forming": ["Hf–O 2.37 Å, order 0.32", "H–F 3.54 Å, order 0.00"], "charge_on_the_first_reactants_atoms_e": -0.19}]}], "rates": {"°C": [100, 200, 300, 400], "log10_rate_constant_cm3_per_molecule_and_s": {"ωB97M-V": [-16.7, -15.3, -14.6, -14.3], "PW6B95-D3(BJ)": [-16.8, -15.5, -15.0, -14.6], "PBE0-D3(BJ)": [-16.8, -15.3, -14.5, -14.2], "r²SCAN-D4": [-17.4, -15.6, -14.5, -13.9], "CCSD(T)": [-16.3, -15.1, -14.6, -14.3], "range": [1.1, 0.5, 0.5, 0.7]}, "ωB97M-V_log10_chance_per_collision": [-7.4, -6.0, -5.4, -5.1], "ωB97M-V_limited_at_300_°C_by": "a saddle", "ωB97M-V_tunnelling_factor_at_the_highest_saddle": [1.0, 1.0, 1.0, 1.0]}, "run_times": ["search over shapes, conformers and spins, with the learned potential OrbMol-v2, 4 runs (2 to 9 atoms): 12 to 37 s each on 4 vCPUs (AMD EPYC, Intel Xeon).", "ωB97X-D3(BJ) relaxations and vibrations, and single points in four functionals, in PySCF, 2 runs (8 to 9 atoms): 166 to 186 s each on 8 vCPUs (AMD EPYC).", "ωB97X-D3(BJ) relaxations and vibrations, and single points in four functionals, in PySCF, 2 runs (2 to 3 atoms): 10 to 18 s each on 4 vCPUs (AMD EPYC).", "search for a reaction's path, with the learned potential OrbMol-v2, 2 runs (11 atoms): 339 to 648 s each on 16 vCPUs (AMD EPYC).", "ωB97X-D3(BJ) saddle search and vibrations, and single points in four functionals, in PySCF (11 atoms): 1,304 s on 8 vCPUs (AMD EPYC).", "ωB97X-D3(BJ) relaxation of a complex, its vibrations, and single points in four functionals, in PySCF (11 atoms): 506 s on 8 vCPUs (AMD EPYC).", "CCSD(T) in a triple-zeta basis, and MP2 in that and a quadruple-zeta one, in PySCF (11 atoms): 2,027 s on 16 vCPUs (Intel Xeon).", "CCSD(T) in a triple-zeta basis, and MP2 in that and a quadruple-zeta one, in PySCF, 2 runs (8 to 9 atoms): 295 to 768 s each on 8 vCPUs (AMD EPYC).", "CCSD(T) in a triple-zeta basis, and MP2 in that and a quadruple-zeta one, in PySCF, 2 runs (2 to 3 atoms): 4 to 5 s each on 4 vCPUs (AMD EPYC)."]}